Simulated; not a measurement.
{"formula": "GdTc2P2", "space_group": "I4/mmm", "property": "plasma frequency and Fermi velocity", "method": {"name": "r²SCAN", "program": "The DFT code and BoltzTraP2 26.3.1", "known_error": "In our tests on 28 metals, its plasma frequencies missed the measured ones by 13% in the median and were mostly too high, most of all in the magnets Fe and FeSn, at 1.7 and 2.6 times the measured."}, "notes": ["BoltzTraP2 interpolated the bands from 264 irreducible k-points. The sums over the Fermi surface are at 300 K, without spin–orbit coupling. The plasma frequency is Drude's, unscreened. All electrons are taken to have one mean free path λ, which isn't calculated. Correlations that make electrons heavier are left out.", "These are the figures of the magnetic order that is given, and can change much with that order.", "The remaining notes are on the crystal's structure and ground state.", "r²SCAN can choose the wrong magnetic order in a metal."], "caution": "The crystal's structure or ground state is in some doubt; see the notes after the results.", "structure": {"cell": {"a": 4.136, "c": 9.587}, "sites": [["Gd", "2a", 0, 0, 0], ["Tc", "4d", 0, 0.5, 0.25], ["P", "4e", 0, 0, 0.3663]], "relaxed_in": "r²SCAN", "starting_structure": "a guess, made by putting other elements into another crystal's structure, and relaxing or resizing it with learned potentials"}, "values": {"plasma_frequency_eV": 4.63, "rms_fermi_velocity_1e5_m_per_s": 4.99, "resistivity_times_mean_free_path_1e-16_ohm_m2": 12.0, "lowest_plasma_frequency_eV": 4.07, "highest_plasma_frequency_eV": 5.59, "resistivity_times_mean_free_path_along_best_axis_1e-16_ohm_m2": 8.94, "resistivity_times_mean_free_path_along_worst_axis_1e-16_ohm_m2": 14.5, "spin_polarisation_of_current_percent": 13}, "ground_state": {"method": "r²SCAN", "program": "dft", "energy_above_hull_meV_per_atom": 22, "magnetic_order": "ferromagnetic", "kind_of_order_is_decided_in_this_method": false}, "notes_on_the_results": {"notes": ["The plasma frequency is 4.07 eV in the ab plane and 5.59 along c, with a root mean square of 4.63.", "The resistivity times λ is 14.5 × 10⁻¹⁶ Ω m² in the ab plane and 8.94 along c, with a harmonic mean of 12.0.", "The mean plasma frequency is 3.48 eV for the majority spin and 3.06 eV for the minority spin, which add in squares. In these sums the two spins have 0.26 and 0.28 states per eV and atom, with root-mean-square velocities of 5.38 and 4.58 × 10⁵ m/s. With one relaxation time, the current's spin polarisation is 13%, in favour of the majority spin.", "The remaining notes are on the crystal's structure and ground state.", "The magnetic order is undecided, since the lowest states are too close to rank with confidence."]}, "run_times": {"this_property": ["r²SCAN single point with band energies (5 atoms, 1,152 k-points, bands at 89 k-points, spin-polarised): 11 s on 4 vCPUs (AMD EPYC).", "r²SCAN single point with band energies, 2 runs (5 atoms, 1,152 k-points, spin-polarised): 9 s (bands at 264 k-points) and 12 s (bands at 320 k-points) on 16 vCPUs (AMD EPYC).", "BoltzTraP2, band interpolation and Boltzmann transport, 2 runs (5 atoms, 10 bands): 7 s (89 irreducible k-points) and 7 s (264 irreducible k-points) on 4 vCPUs (AMD EPYC).", "Together these used 7.3 vCPU-minutes."]}}